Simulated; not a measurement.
{"formula": "YNb3Se6", "space_group": "P6_3/mcm", "property": "band gap", "method": {"name": "HSE06, without phonons or spin–orbit coupling, but for the values that name the coupling", "program": "dft", "known_error": "In our tests on 27 semiconductors to which it gave under 1 eV, HSE06 missed the measured gap by 0.2 eV on average."}, "values": {"band_gap_eV": 0.73, "gap_type": "indirect", "valence_top_at": "Γ", "conduction_bottom_at": "M", "least_direct_gap_eV": 1.31, "least_direct_gap_at": "Γ", "band_gap_with_spin_orbit_eV": 0.73}, "structure": {"cell": {"a": 6.078, "c": 14.319}, "sites": [["Y", "2b", 0, 0, 0], ["Nb", "2a", 0, 0, 0.25], ["Nb", "4c", "1/3", "2/3", 0.25], ["Se", "12k", 0.3394, 0, 0.134]], "relaxed_in": "r²SCAN", "starting_structure": "a guess, made by putting other elements into another crystal's structure, and relaxing or resizing it with learned potentials"}, "ground_state": {"method": "r²SCAN", "program": "dft", "energy_above_hull_meV_per_atom": 0, "band_gap_eV": 0.44, "magnetic_order": "none"}, "notes_on_the_results": {"notes": ["Spin–orbit coupling doesn't change the gap in r²SCAN on this structure, and so is taken not to change HSE06's."]}, "run_times": {"this_property": ["HSE06 single point with band energies (20 atoms, 50 k-points, bands at 3 k-points): 78 s on 32 vCPUs (Intel Xeon).", "HSE06 single point (20 atoms, 50 k-points): 83 s on 16 vCPUs (Intel Xeon).", "r²SCAN+SOC single point with band energies (20 atoms, 50 k-points, with a search for the band edges over many further k-points): 31 s on 16 vCPUs (Intel Xeon).", "Together these used 72 vCPU-minutes.", "Of these, the runs added for a study of the band edges with spin–orbit coupling (methods run: r²SCAN+SOC) used 8.3 vCPU-minutes.", "A calculation may also rest on runs that weren't added for it."]}}